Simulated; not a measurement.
{"material": "P4₂/mnm IrO₂(100) on Fm-3m HfO₂(111)", "family": "metals on semiconductors and insulators", "design": {"substrate": "HfO2 Fm-3m", "film": "IrO2", "fit": 1}, "method": "One abrupt interface between two stoichiometric slabs in vacuum, at 0 K, with the film strained to the substrate. Indices are on the axes of each space group's standard setting. Each crystal was relaxed beforehand in r²SCAN+rVV10 in VASP. The learned potential PET-MAD ranked its faces and endings, and with D3 chose the arrangement, and but for magnetic metals and some other magnets set the film's thinning and inner displacements and each slab's far face, which DFT holds as they are. r²SCAN+rVV10 in our DFT code (PAW, 480 eV, dipole correction) relaxed up to 6 Å on each side of the interface, and the same atoms of each slab alone, for up to three pairs of endings. The values are those of the pair with the highest work of separation less the cost of its two cuts, which is the potential's less what the bare slabs gain in DFT. Band edges are those of the unstrained bulk crystals in HSE06, plus any spin–orbit shift from r²SCAN in VASP, lined up by the atoms' potentials in each slab's middle, and followed to the interface along any field there.", "check_against_measurements": {"summary": "The barriers were compared with published measurements on 249 pairs, whatever face was measured and with a pair's two barriers related by its measured gap, and were 0.45 eV off for electrons and 0.53 for holes (root mean square), with the largest misses on wide gaps. Their differences between two substrates under one metal beat predicting none, though for electrons only narrowly without the gaps of over 5 eV, but those between two metals on one substrate didn't: they were 0.44 eV off against 0.38, though 70% of those measured at 0.2 eV or more had the right sign. The works were compared with those of 62 pairs, mostly from liquid drops on ceramics or glass and then raised by 28% (the median by which the solid metals' calculated surface energies exceed their liquids' measured surface tensions), and were 0.76 J/m² too high on average, most of all on nitrides, SiC and diamond, and their differences were worse than predicting none (1.04 against 0.54 J/m²). The dipole is unchecked. Where two metals' barriers were calculated to differ by 0.65 eV or more, the measured difference was typically a third of that, so a ranking of metals is the calculation's, and may not hold in real contacts. The 25 electron barriers that were calculated at 0.6 eV or less, with 1.5 eV or more for holes, were 0.5 eV too low on average. About a fifth of the library was added after this comparison: most of its magnets, ordered alloys and semimetals, every crystal of over 24 atoms, and those with Pr, Nd or a noble gas. Eleven electron barriers with those metals, seven of them Cr's, were then 0.77 eV off, or 0.43 without Cr on BN, which was 2.2 eV too low. Three more were stopped unfinished.", "properties": {"electron barrier": {"bar": "missed, with an error in a change of substrate of 0.63 eV, against a bar of 0.40 and 1.31 for predicting no change", "least_change_taken_as_resolved": "0.65 eV"}, "hole barrier": {"bar": "missed, with an error in a change of substrate of 0.80 eV, against a bar of 0.40 and 1.71 for predicting no change", "least_change_taken_as_resolved": "0.8 eV"}}, "failed": {"a barrier's change between two metals on one substrate": "an error of 0.44 eV, against a bar of 0.40 and 0.38 for predicting no change", "work of separation": "an error in a change of 1.04 J/m², against a bar of 0.45 and 0.54 for predicting no change"}}, "known_limit": "Against measurements of liquid metals on crystals with a gap, this method's works of separation did worse than predicting no change. They are those of ideal, clean faces, and can be many times the measured ones, above all on diamond, SiC and nitrides. Our DFT code often warns that a k-mesh, which is shifted off Γ, lacks the crystal's symmetry. For 107 bulk crystals with that warning, the HSE06 gaps were within 0.1 eV of VASP's. Its effect on the slabs is untested.", "warnings": ["Nothing tests how far the two crystals would react in time, or whether this interface could be grown. Other faces, endings or oxygen contents can give very different values."], "caution": "Some of these results are doubtful; see the notes after them.", "substrate": {"formula": "HfO2", "space_group": "Fm-3m", "lattice_lengths_A": [5.038, 5.038, 5.038], "face": "(111)", "cells_in_the_ending": 1, "outer_planes_before_relaxing": "O, Hf at 0.7 Å, O at 1.5 Å, O at 2.9 Å", "on_the_relaxed_bare_face": "each element's outermost atom lies at a depth of 0.0 Å for O and 0.8 Å for Hf", "hse06_gap_eV": 5.43, "r2scan_rvv10_gap_without_spin_orbit_coupling_eV": 4.29, "spin_orbit_coupling_included": true, "bare_ionisation_energy_eV": 7.87, "bare_electron_affinity_eV": 2.44}, "film": {"formula": "IrO2", "space_group": "P4_2/mnm", "lattice_lengths_A": [4.47, 4.47, 3.159], "face": "(100)", "cells_in_the_ending": 1, "outer_planes_before_relaxing": "O, Ir at 0.9 Å, O at 1.7 Å, O at 2.2 Å", "on_the_relaxed_bare_face": "each element's outermost atom lies at a depth of 0.0 Å for O and 0.9 Å for Ir", "note": "The lattice lengths are the unstrained crystal's, and the bare levels the strained film's.", "bare_work_function_eV": 6.08}, "fit": "4 cells of IrO₂(100) on 5 of HfO₂(111), with [001] along [1-21], in 55.0 Å² and 177 atoms; the film is strained by −0.4% and −2.3% in the plane and +1.7% along its normal", "values": {"electron_barrier_eV": 3.04, "hole_barrier_eV": 2.39, "work_of_separation_J_per_m2": 2.74, "shortest_distance_across_A": 1.96, "interface_dipole_eV": 0.61}, "standard_errors": {}, "definitions": {"electron_barrier_eV": "The substrate's conduction edge less the Fermi level.", "hole_barrier_eV": "The Fermi level less the substrate's valence edge.", "work_of_separation_J_per_m2": "The energy to part the interface into two relaxed slabs, with the film still strained.", "shortest_distance_across_A": "The shortest distance between an atom of the substrate and one of the film.", "interface_dipole_eV": "How far joining raises the film's levels against the substrate's, from where a common vacuum level puts them."}, "search": ["the learned potential PET-MAD, with D3's dispersion, relaxed 32 placings, and has a work of separation of 2.44 J/m² for this one", "HfO₂ ends, before relaxing and in one cell of its face, in O, Hf at 0.7 Å, O at 1.5 Å, O at 2.9 Å", "IrO₂ ends, before relaxing and in one cell of its face, in O, Ir at 0.9 Å, O at 1.7 Å, O at 2.2 Å"], "other_endings": [], "bonding": "shortest distance across 1.96 Å (Ir–O, the film's atom first); contacts within 1.17 times their covalent radii and 0.7 Å of both atoms' shortest: Ir–O 7.3 per nm² at 1.96–2.07 Å, O–Hf 9.1 per nm² at 2.05–2.43 Å", "structure": {"cell_A": [[0.0, 6.17, 0.0], [-8.906, -3.085, 0.0], [0.0, 0.0, 48.0]], "symbols": "O Hf O O Hf O O Hf O O Hf O O Hf O O Hf O O Hf O O Hf O O Hf O O Hf O O Hf O O Hf O O Hf O O Hf O O Hf O O Hf O O Hf O O Hf O O Hf O O Hf O O Hf O O Hf O O Hf O O Hf O O Hf O O Hf O O Hf O O Hf O O Hf O O Hf O O Hf O O Hf O O Hf O O Hf O O Hf O O Ir O O Ir O O Ir O O Ir O O Ir O O Ir O O Ir O O Ir O O Ir O O Ir O O Ir O O Ir O O Ir O O Ir O O Ir O O Ir O O Ir O O Ir O O Ir O O Ir O O Ir O O Ir O O Ir O O Ir O", "substrate_atoms": 105, "positions_from_the_learned_potential_A": [[-7.12, 2.06, 7.25], [-7.13, -0.01, 8.05], [-5.34, 1.03, 8.78], [-7.12, -0.0, 10.18], [-5.35, 1.03, 10.92], [-7.12, 2.06, 11.65], [-5.34, 1.03, 13.12], [-7.12, 2.06, 13.85], [-7.12, 0.0, 14.57], [-7.12, 2.06, 16.03], [-7.12, 0.0, 16.76], [-5.34, 1.03, 17.48], [-7.12, 0.0, 18.94], [-5.34, 1.03, 19.66], [-7.12, 2.06, 20.39], [-5.35, 1.05, 21.83], [-7.1, 2.02, 22.54], [-7.09, -0.05, 23.39], [-6.94, 2.14, 24.68], [-7.34, -0.1, 25.5], [-6.78, 1.23, 26.91], [-3.56, 2.06, 7.25], [-3.57, -0.01, 8.05], [-1.78, 1.03, 8.78], [-3.56, -0.0, 10.18], [-1.79, 1.03, 10.92], [-3.56, 2.06, 11.65], [-1.78, 1.03, 13.12], [-3.56, 2.06, 13.85], [-3.56, 0.0, 14.57], [-3.56, 2.06, 16.03], [-3.56, 0.0, 16.76], [-1.78, 1.03, 17.48], [-3.56, 0.0, 18.94], [-1.78, 1.03, 19.66], [-3.56, 2.06, 20.39], [-1.79, 1.12, 21.95], [-3.6, 2.12, 22.59], [-3.68, -0.03, 23.3], [-3.85, 1.98, 24.95], [-3.51, -0.01, 25.48], [-2.35, 1.23, 26.81], [-5.34, -1.03, 7.25], [-5.35, 3.08, 8.05], [-3.56, 4.11, 8.78], [-5.34, 3.08, 10.18], [-3.57, 4.11, 10.92], [-5.34, -1.03, 11.65], [-3.56, 4.11, 13.12], [-5.34, -1.03, 13.85], [-5.34, 3.09, 14.57], [-5.34, -1.03, 16.03], [-5.34, 3.09, 16.76], [-3.56, 4.11, 17.48], [-5.34, 3.09, 18.94], [-3.56, 4.11, 19.66], [-5.34, -1.03, 20.39], [-3.52, 4.11, 21.8], [-5.31, -1.03, 22.52], [-5.3, 3.19, 23.27], [-5.32, -1.05, 25.01], [-5.45, 3.15, 25.59], [-2.77, 4.35, 26.51], [-8.9, -1.03, 7.25], [-0.0, 6.16, 8.05], [-7.12, -2.06, 8.78], [-8.91, 3.08, 10.18], [-7.13, -2.06, 10.92], [-0.0, 2.06, 11.65], [-7.12, -2.06, 13.12], [0.0, 2.06, 13.85], [-0.0, 0.0, 14.57], [0.0, 2.06, 16.03], [-0.0, 0.0, 16.76], [-7.12, -2.06, 17.48], [-0.0, 0.0, 18.94], [-7.12, -2.06, 19.66], [0.0, 2.06, 20.39], [-7.12, -2.03, 21.82], [-8.84, -1.1, 22.54], [-8.81, 2.98, 23.13], [-0.06, 1.78, 24.75], [-8.74, 2.93, 25.41], [-7.12, -1.99, 26.52], [-1.78, 5.14, 7.25], [-1.78, 3.08, 8.05], [-8.9, 1.03, 8.78], [-1.78, 3.08, 10.18], [-0.01, 4.11, 10.92], [-1.78, 5.14, 11.65], [-0.0, 4.11, 13.12], [-1.78, 5.14, 13.85], [-1.78, 3.09, 14.57], [-1.78, 5.14, 16.03], [-1.78, 3.09, 16.76], [-0.0, 4.11, 17.48], [-1.78, 3.09, 18.94], [0.0, 4.11, 19.66], [-1.78, 5.14, 20.39], [-0.05, 3.99, 21.89], [-1.78, 5.17, 22.65], [-2.04, 3.23, 23.61], [-1.74, -0.25, 24.67], [-1.76, 2.84, 25.65], [-0.17, 4.08, 25.28], [-2.01, 4.37, 40.75], [-1.48, 2.82, 39.72], [-0.54, 4.37, 38.86], [-2.75, 2.82, 38.27], [-3.67, 4.37, 37.43], [-0.12, 2.82, 36.56], [-2.34, 4.37, 36.0], [-1.45, 2.82, 35.14], [-0.56, 4.36, 34.29], [-2.78, 2.82, 33.72], [-3.68, 4.36, 32.86], [-0.12, 2.82, 32.0], [-2.35, 4.37, 31.42], [-1.45, 2.83, 30.58], [-0.58, 4.35, 29.71], [-2.78, 2.85, 29.14], [-3.71, 4.39, 28.29], [-0.06, 2.78, 27.33], [-6.46, 1.28, 40.75], [-5.94, -0.26, 39.72], [-5.0, 1.28, 38.86], [-7.2, -0.26, 38.27], [-8.12, 1.28, 37.43], [-4.57, -0.26, 36.56], [-6.79, 1.28, 36.0], [-5.9, -0.26, 35.14], [-5.01, 1.28, 34.29], [-7.24, -0.27, 33.72], [-8.13, 1.28, 32.86], [-4.57, -0.26, 32.01], [-6.8, 1.27, 31.43], [-5.9, -0.27, 30.58], [-5.01, 1.28, 29.73], [-7.23, -0.3, 29.15], [-8.11, 1.24, 28.33], [-4.54, -0.21, 27.39], [-2.01, 1.28, 40.75], [-1.48, -0.26, 39.72], [-0.54, 1.28, 38.86], [-2.75, -0.26, 38.27], [-3.67, 1.28, 37.43], [-0.12, 5.91, 36.56], [-2.34, 1.28, 36.0], [-1.45, -0.26, 35.14], [-0.56, 1.28, 34.29], [-2.78, -0.27, 33.72], [-3.67, 1.28, 32.86], [-0.12, 5.9, 32.0], [-2.35, 1.28, 31.43], [-1.45, -0.26, 30.57], [-0.54, 1.28, 29.74], [-2.77, -0.25, 29.12], [-3.67, 1.31, 28.32], [-0.16, 5.84, 27.45], [-6.46, -1.8, 40.75], [-5.94, 2.82, 39.72], [-5.0, 4.37, 38.86], [-7.2, 2.82, 38.27], [-8.12, -1.8, 37.43], [-4.57, 2.82, 36.56], [-6.79, -1.8, 36.0], [-5.9, 2.82, 35.14], [-5.01, 4.36, 34.29], [-7.24, 2.82, 33.72], [-8.13, -1.81, 32.86], [-4.57, 2.82, 32.0], [-6.8, -1.81, 31.44], [-5.9, 2.82, 30.58], [-4.98, 4.37, 29.76], [-7.25, 2.79, 29.17], [-8.16, -1.86, 28.3], [-4.66, 2.85, 27.47]], "relaxed_positions_A": [[-7.12, 2.06, 7.25], [-7.13, -0.01, 8.05], [-5.34, 1.03, 8.78], [-7.12, -0.0, 10.18], [-5.35, 1.03, 10.92], [-7.12, 2.06, 11.65], [-5.34, 1.03, 13.12], [-7.12, 2.06, 13.85], [-7.12, 0.0, 14.57], [-7.12, 2.06, 16.03], [-7.12, 0.0, 16.76], [-5.34, 1.03, 17.48], [-7.12, 0.0, 18.94], [-5.34, 1.03, 19.66], [-7.12, 2.06, 20.39], [-5.35, 1.04, 21.83], [-7.1, 2.02, 22.55], [-7.09, -0.04, 23.39], [-6.95, 2.18, 24.67], [-7.33, -0.11, 25.51], [-6.78, 1.25, 26.88], [-3.56, 2.06, 7.25], [-3.57, -0.01, 8.05], [-1.78, 1.03, 8.78], [-3.56, -0.0, 10.18], [-1.79, 1.03, 10.92], [-3.56, 2.06, 11.65], [-1.78, 1.03, 13.12], [-3.56, 2.06, 13.85], [-3.56, 0.0, 14.57], [-3.56, 2.06, 16.03], [-3.56, 0.0, 16.76], [-1.78, 1.03, 17.48], [-3.56, 0.0, 18.94], [-1.78, 1.03, 19.66], [-3.56, 2.06, 20.39], [-1.79, 1.12, 21.94], [-3.6, 2.11, 22.61], [-3.67, -0.03, 23.3], [-3.85, 1.98, 24.93], [-3.5, -0.01, 25.49], [-2.34, 1.23, 26.8], [-5.34, -1.03, 7.25], [-5.35, 3.08, 8.05], [-3.56, 4.11, 8.78], [-5.34, 3.08, 10.18], [-3.57, 4.11, 10.92], [-5.34, -1.03, 11.65], [-3.56, 4.11, 13.12], [-5.34, -1.03, 13.85], [-5.34, 3.09, 14.57], [-5.34, -1.03, 16.03], [-5.34, 3.09, 16.76], [-3.56, 4.11, 17.48], [-5.34, 3.09, 18.94], [-3.56, 4.11, 19.66], [-5.34, -1.03, 20.39], [-3.51, 4.11, 21.8], [-5.31, -1.03, 22.54], [-5.3, 3.18, 23.25], [-5.31, -1.05, 24.98], [-5.45, 3.15, 25.6], [-2.76, 4.35, 26.48], [-8.9, -1.03, 7.25], [-0.0, 6.16, 8.05], [-7.12, -2.06, 8.78], [-8.91, 3.08, 10.18], [-7.13, -2.06, 10.92], [-0.0, 2.06, 11.65], [-7.12, -2.06, 13.12], [0.0, 2.06, 13.85], [0.0, 0.0, 14.57], [0.0, 2.06, 16.03], [0.0, 0.0, 16.76], [-7.12, -2.06, 17.48], [0.0, 0.0, 18.94], [-7.12, -2.06, 19.66], [0.0, 2.06, 20.39], [-7.12, -2.01, 21.82], [-8.85, -1.1, 22.56], [-8.81, 2.98, 23.11], [-0.05, 1.76, 24.75], [-8.74, 2.92, 25.45], [-7.11, -2.0, 26.51], [-1.78, 5.14, 7.25], [-1.78, 3.08, 8.05], [-8.9, 1.03, 8.78], [-1.78, 3.08, 10.18], [-0.01, 4.11, 10.92], [-1.78, 5.14, 11.65], [0.0, 4.11, 13.12], [-1.78, 5.14, 13.85], [-1.78, 3.09, 14.57], [-1.78, 5.14, 16.03], [-1.78, 3.09, 16.76], [0.0, 4.11, 17.48], [-1.78, 3.09, 18.94], [0.0, 4.11, 19.66], [-1.78, 5.14, 20.39], [-0.05, 3.99, 21.88], [-1.77, 5.17, 22.65], [-2.02, 3.22, 23.6], [-1.74, -0.26, 24.66], [-1.74, 2.84, 25.65], [-0.15, 4.08, 25.23], [-2.02, 4.35, 40.74], [-1.49, 2.81, 39.71], [-0.55, 4.35, 38.85], [-2.76, 2.81, 38.27], [-3.68, 4.36, 37.42], [-0.12, 2.81, 36.56], [-2.35, 4.35, 36.0], [-1.46, 2.81, 35.13], [-0.56, 4.35, 34.28], [-2.79, 2.81, 33.71], [-3.68, 4.35, 32.85], [-0.12, 2.81, 31.99], [-2.35, 4.36, 31.43], [-1.46, 2.82, 30.56], [-0.57, 4.34, 29.71], [-2.79, 2.83, 29.15], [-3.7, 4.38, 28.28], [-0.05, 2.77, 27.3], [-6.47, 1.27, 40.74], [-5.94, -0.27, 39.71], [-5.01, 1.27, 38.85], [-7.21, -0.27, 38.27], [-8.13, 1.27, 37.42], [-4.58, -0.27, 36.56], [-6.8, 1.27, 36.0], [-5.91, -0.27, 35.13], [-5.02, 1.27, 34.28], [-7.24, -0.28, 33.71], [-8.14, 1.26, 32.85], [-4.57, -0.28, 32.0], [-6.8, 1.26, 31.42], [-5.91, -0.28, 30.57], [-5.02, 1.26, 29.72], [-7.23, -0.32, 29.14], [-8.1, 1.23, 28.32], [-4.55, -0.22, 27.38], [-2.02, 1.27, 40.74], [-1.49, -0.27, 39.71], [-0.55, 1.27, 38.85], [-2.76, -0.27, 38.27], [-3.68, 1.27, 37.42], [-0.12, 5.9, 36.56], [-2.35, 1.27, 36.0], [-1.46, -0.27, 35.13], [-0.56, 1.27, 34.28], [-2.79, -0.28, 33.71], [-3.68, 1.26, 32.85], [-0.12, 5.89, 31.99], [-2.34, 1.27, 31.43], [-1.46, -0.27, 30.56], [-0.55, 1.28, 29.73], [-2.77, -0.27, 29.13], [-3.66, 1.29, 28.32], [-0.17, 5.82, 27.46], [-6.47, -1.82, 40.74], [-5.94, 2.81, 39.71], [-5.01, 4.35, 38.85], [-7.21, 2.81, 38.27], [-8.13, -1.82, 37.42], [-4.58, 2.81, 36.56], [-6.8, -1.82, 36.0], [-5.91, 2.81, 35.13], [-5.02, 4.35, 34.28], [-7.24, 2.81, 33.71], [-8.14, -1.82, 32.85], [-4.57, 2.8, 31.99], [-6.79, -1.82, 31.43], [-5.91, 2.8, 30.57], [-4.98, 4.35, 29.75], [-7.25, 2.78, 29.18], [-8.15, -1.87, 28.3], [-4.65, 2.83, 27.46]], "largest_force_eV_per_A": 0.067}, "notes_on_the_results": {"warnings": ["The joined cell has rearranged, moving an atom of O in HfO₂ by 1.6 Å, and another search could end elsewhere."]}, "run_times": ["structure search with the learned potential PET-MAD and D3 (177 atoms): 520 s on 16 vCPUs (AMD EPYC).", "r²SCAN+rVV10 potentials and edges of a bulk crystal in our DFT code (3 atoms): 7 s on 16 vCPUs (Intel Xeon).", "HSE06 band edges of a bulk crystal in our DFT code (3 atoms): 8 s on 16 vCPUs (Intel Xeon).", "r²SCAN+rVV10 relaxation of a slab in our DFT code, 3 runs (72 to 177 atoms): 58 to 713 s each on 16 vCPUs (AMD EPYC, Intel Xeon).", "r²SCAN+rVV10 single point of a slab in our DFT code (177 atoms): 477 s on 60 vCPUs (Intel Xeon).", "r²SCAN+rVV10 single point of a slab in our DFT code, 2 runs (72 to 105 atoms): 83 to 119 s each on 16 vCPUs (AMD EPYC, Intel Xeon)."]}